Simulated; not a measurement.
{"material": "Cm B₄C(010) on Fm-3m LuN(100)", "family": "junctions of semiconductors and insulators", "design": {"substrate": "LuN", "film": "B4C", "fit": 1}, "method": "One abrupt interface between two stoichiometric slabs in vacuum, at 0 K, with the film strained to the substrate. Indices are on the axes of each space group's standard setting. Each crystal was relaxed beforehand in r²SCAN+rVV10 in VASP. The learned potential PET-MAD ranked its faces and endings, and with D3 chose the arrangement, and but for magnetic metals and some other magnets set the film's thinning and inner displacements and each slab's far face, which DFT holds as they are. r²SCAN+rVV10 in our DFT code (PAW, 480 eV, dipole correction) relaxed up to 6 Å on each side of the interface, and the same atoms of each slab alone, for up to three pairs of endings. The values are those of the pair with the highest work of separation less the cost of its two cuts, which is the potential's less what the bare slabs gain in DFT. Band edges are those of the unstrained bulk crystals in HSE06, plus any spin–orbit shift from r²SCAN in VASP, lined up by the atoms' potentials in each slab's middle, and followed to the interface along any field there.", "check_against_measurements": {"summary": "The valence offsets were compared with published measurements on 103 pairs, whatever face was measured, and the conduction offsets on 40, many of them derived from measured gaps. They were 0.91 and 0.93 eV off (root mean square). Half of the valence offsets were within 0.38 eV, but 19 missed by over 1 eV, and the worst by 3.9 eV. Sorted afterwards, those with a face that is said to be made neutral by a partly filled plane, or with a warning of a field, did no better than predicting no change, and those with a gap of over 6 eV were about 1.2 eV off. The work and the dipole are unchecked. About a fifth of the library was added after this comparison: most of its magnets, ordered alloys and semimetals, every crystal of over 24 atoms, and those with Pr, Nd or a noble gas.", "properties": {"valence offset": {"bar": "missed, with a mean error in a change of 0.92 eV, against a bar of 0.35 and 1.76 for predicting no change", "least_change_taken_as_resolved": "0.95 eV"}, "conduction offset": {"bar": "missed, with a mean error in a change of 0.70 eV, against a bar of 0.35 and 1.42 for predicting no change", "least_change_taken_as_resolved": "0.95 eV"}}}, "known_limit": "Where our DFT code holds a lanthanide's 4f shell in the core, it uses pslibrary's PAW files with an added f projector. That projector was set by agreement with VASP, so a repeat in VASP isn't wholly independent.", "warnings": ["The 4f electrons of Lu are held in the core, as for a trivalent atom, by pslibrary's PAW files with an added f projector that was set by agreement with VASP.", "B₄C is a small ordered cell, which stands for a crystal whose mixed atoms are usually disordered. Its gap and band edges may differ from a random one's by a few tenths of an eV.", "Real boron carbide's gap is much narrower than any ordered cell's.", "Nothing tests how far the two crystals would react in time, or whether this interface could be grown. Other faces, endings or oxygen contents can give very different values."], "caution": "Some of these results are doubtful; see the notes after them.", "substrate": {"formula": "LuN", "space_group": "Fm-3m", "lattice_lengths_A": [4.716, 4.716, 4.716], "face": "(100)", "cells_in_the_ending": 1, "outer_planes_before_relaxing": "LuN, LuN at 2.4 Å", "on_the_relaxed_bare_face": "each element's outermost atom lies at a depth of 0.0 Å for Lu and 0.0 Å for N", "hse06_gap_eV": 1.06, "r2scan_rvv10_gap_without_spin_orbit_coupling_eV": 0.58, "spin_orbit_coupling_included": true, "bare_ionisation_energy_eV": 3.95, "bare_electron_affinity_eV": 2.88}, "film": {"formula": "B4C", "space_group": "Cm", "lattice_lengths_A": [8.747, 5.592, 5.041], "face": "(010)", "cells_in_the_ending": 1, "outer_planes_before_relaxing": "B₂, B₂ at 0.5 Å, B₄C₃ at 1.4 Å, B₂ at 2.3 Å", "on_the_relaxed_bare_face": "each element's outermost atom lies at a depth of 0.0 Å for B and 1.3 Å for C", "note": "The lattice lengths are the unstrained crystal's, and the bare levels the strained film's.", "hse06_gap_eV": 3.78, "r2scan_rvv10_gap_without_spin_orbit_coupling_eV": 3.19, "spin_orbit_coupling_included": false, "bare_ionisation_energy_eV": 6.06, "bare_electron_affinity_eV": 2.28}, "fit": "2 cells of B₄C(010) on 7 of LuN(100), with [101] along [01-3], in 77.8 Å² and 320 atoms; the film is strained by +4.8% and −3.9% in the plane and +0.2% along its normal", "values": {"valence_offset_eV": -0.22, "conduction_offset_eV": 2.5, "work_of_separation_J_per_m2": 2.57, "shortest_distance_across_A": 1.38, "interface_dipole_eV": 1.9, "alignment": "straddling (type I), with the lower conduction edge in LuN and the higher valence edge in LuN"}, "standard_errors": {}, "definitions": {"valence_offset_eV": "The film's valence edge less the substrate's.", "conduction_offset_eV": "The film's conduction edge less the substrate's.", "work_of_separation_J_per_m2": "The energy to part the interface into two relaxed slabs, with the film still strained.", "shortest_distance_across_A": "The shortest distance between an atom of the substrate and one of the film.", "interface_dipole_eV": "How far joining raises the film's levels against the substrate's, from where a common vacuum level puts them."}, "search": ["the learned potential PET-MAD, with D3's dispersion, relaxed 32 placings of 2 pairs of endings, and has a work of separation of 2.69 J/m² for this one", "LuN ends, before relaxing and in one cell of its face, in LuN, LuN at 2.4 Å", "B₄C ends, before relaxing and in one cell of its face, in B₂, B₂ at 0.5 Å, B₄C₃ at 1.4 Å, B₂ at 2.3 Å"], "other_endings": ["in the same DFT with B₄C ending in B, B₂ at 0.5 Å, B at 1.0 Å, B₄C₃ at 1.9 Å (the cut goes through a plane of B₂, and leaves it partly filled, with B), which ranks 0.14 J/m² behind: valence offset −0.24 eV, conduction offset +2.47 eV, dipole +2.04 eV and work of separation 2.11 J/m², with a bare ionisation energy of 6.24 eV for B₄C and B–N nearest across (its joined cell's furthest atom, of B, moved 1.47 Å; less sure, for states deep in a bare slab's gap, a rearranged joined cell, a rearranged bare slab, the start of a reaction or of mixing and an unsettled relaxation)"], "bonding": "shortest distance across 1.38 Å (B–N, the film's atom first); contacts within 1.17 times their covalent radii and 0.7 Å of both atoms' shortest: B–N 5.1 per nm² at 1.38–1.52 Å, B–Lu 10.3 per nm² at 2.26–3.16 Å, C–Lu 5.1 per nm² at 2.49–2.97 Å", "structure": {"cell_A": [[3.335, 6.669, 0.0], [-10.004, 3.335, 0.0], [0.0, 0.0, 53.76]], "symbols": "Lu N Lu N Lu N Lu N Lu N Lu N Lu N Lu N Lu N Lu N Lu N Lu N Lu N Lu N Lu N Lu N Lu N Lu N Lu N Lu N Lu N Lu N Lu N Lu N Lu N Lu N Lu N Lu N Lu N Lu N Lu N Lu N Lu N Lu N Lu N Lu N Lu N Lu N Lu N Lu N Lu N Lu N Lu N Lu N Lu N Lu N Lu N Lu N Lu N Lu N Lu N Lu N Lu N Lu N Lu N Lu N Lu N Lu N Lu N Lu N Lu N Lu N Lu N Lu N Lu N Lu N Lu N Lu N Lu N Lu N B B B B B B B B C C C B B B B B B B B B B B B C C C B B B B B B B B B B B B C C C B B B B B B B B B B B B C C C B B B B B B B B B B B B C C C B B B B B B B B B B B B C C C B B B B B B B B B B B B C C C B B B B B B B B B B B B C C C B B B B B B B B B B B B C C C B B B B B B B B B B B B C C C B B B B B B B B B B B B C C C B B B B B B B B B B B B C C C B B B B", "substrate_atoms": 140, "positions_from_the_learned_potential_A": [[-5.0, 5.0, 7.16], [-3.33, 6.67, 7.16], [-6.67, 3.33, 9.46], [-5.0, 5.0, 9.44], [-5.0, 5.0, 11.8], [-3.33, 3.33, 11.8], [-6.67, 3.33, 14.16], [-5.0, 5.0, 14.16], [-5.0, 5.0, 16.52], [-6.67, 3.33, 16.52], [-6.67, 3.33, 18.87], [-5.0, 5.0, 18.87], [-5.0, 5.0, 21.23], [-6.67, 3.33, 21.23], [-6.67, 3.33, 23.59], [-5.0, 5.0, 23.59], [-5.0, 4.95, 25.96], [-6.66, 3.31, 25.9], [-6.67, 3.46, 28.85], [-5.02, 4.97, 28.22], [-5.0, 8.34, 7.16], [-6.67, 3.34, 7.16], [-6.67, 6.67, 9.46], [-5.0, 8.34, 9.44], [-5.0, 8.34, 11.8], [-3.33, 6.67, 11.8], [-6.67, 6.67, 14.16], [-5.0, 8.34, 14.16], [-5.0, 8.34, 16.52], [-6.67, 6.67, 16.52], [-6.67, 6.67, 18.87], [-5.0, 8.34, 18.87], [-5.0, 8.34, 21.23], [-6.67, 6.67, 21.23], [-6.67, 6.67, 23.59], [-5.0, 8.34, 23.59], [-4.96, 8.36, 25.96], [-6.67, 6.67, 25.92], [-6.7, 6.51, 28.15], [-5.03, 8.41, 28.37], [-1.67, 5.0, 7.16], [0.0, 6.67, 7.16], [-3.33, 3.33, 9.46], [-1.67, 5.0, 9.44], [-1.67, 5.0, 11.8], [-0.0, 3.33, 11.8], [-3.33, 3.33, 14.16], [-1.67, 5.0, 14.16], [-1.67, 5.0, 16.52], [-3.33, 3.33, 16.52], [-3.33, 3.33, 18.87], [-1.67, 5.0, 18.87], [-1.67, 5.0, 21.23], [-3.33, 3.33, 21.23], [-3.33, 3.33, 23.59], [-1.67, 5.0, 23.59], [-1.66, 4.99, 25.91], [-3.37, 3.31, 26.01], [-3.36, 3.35, 28.42], [-1.8, 5.0, 28.08], [-5.0, 1.67, 7.16], [-3.33, 3.34, 7.16], [-3.33, 6.67, 9.46], [-5.0, 1.67, 9.44], [-5.0, 1.67, 11.8], [-0.0, 6.67, 11.8], [-3.33, 6.67, 14.16], [-5.0, 1.67, 14.16], [-1.67, 8.34, 16.52], [-3.33, 6.67, 16.52], [-3.33, 6.67, 18.87], [-1.67, 8.34, 18.87], [-5.0, 1.67, 21.23], [-3.33, 6.67, 21.23], [-3.33, 6.67, 23.59], [-1.67, 8.34, 23.59], [-1.72, 8.35, 25.9], [-3.34, 6.71, 26.04], [-3.47, 6.64, 28.5], [-5.08, 1.72, 28.83], [-8.34, 5.0, 7.16], [-6.67, 6.67, 7.16], [-6.67, 10.0, 9.46], [-8.34, 5.0, 9.44], [-8.34, 5.0, 11.8], [-6.67, 3.33, 11.8], [0.0, 0.0, 14.16], [-8.34, 5.0, 14.16], [-8.34, 5.0, 16.52], [0.0, 0.0, 16.52], [0.0, 0.0, 18.87], [-8.34, 5.0, 18.87], [-8.34, 5.0, 21.23], [0.0, 0.0, 21.23], [0.0, 0.0, 23.59], [-8.34, 5.0, 23.59], [-8.33, 4.98, 25.91], [-6.67, 10.0, 25.92], [-9.95, 3.43, 28.17], [-8.32, 4.98, 28.21], [1.67, 5.0, 7.16], [-10.0, 3.34, 7.16], [0.0, 3.33, 9.46], [1.67, 5.0, 9.44], [1.67, 5.0, 11.8], [-6.67, 6.67, 11.8], [-0.0, 3.33, 14.16], [1.67, 5.0, 14.16], [1.67, 5.0, 16.52], [-0.0, 3.33, 16.52], [-0.0, 3.33, 18.87], [1.67, 5.0, 18.87], [1.67, 5.0, 21.23], [-0.0, 3.33, 21.23], [-0.0, 3.33, 23.59], [1.67, 5.0, 23.59], [1.65, 4.95, 25.91], [0.02, 3.36, 25.87], [0.08, 3.11, 28.89], [1.76, 4.92, 28.48], [-1.67, 1.67, 7.16], [0.0, 3.34, 7.16], [0.0, 6.67, 9.46], [-1.67, 1.67, 9.44], [-1.67, 1.67, 11.8], [-0.0, 0.0, 11.8], [-0.0, 6.67, 14.16], [-1.67, 1.67, 14.16], [-1.67, 1.67, 16.52], [-0.0, 6.67, 16.52], [-0.0, 6.67, 18.87], [-1.67, 1.67, 18.87], [-1.67, 1.67, 21.23], [-0.0, 6.67, 21.23], [-0.0, 6.67, 23.59], [-1.67, 1.67, 23.59], [-1.62, 1.76, 25.91], [-0.01, 6.67, 25.95], [0.2, 6.82, 28.14], [-1.61, 1.71, 28.17], [-1.44, 2.19, 46.59], [0.16, 2.51, 46.6], [-0.35, 1.05, 46.07], [-0.93, 3.65, 46.07], [-1.94, 1.21, 45.28], [-8.88, 5.07, 45.31], [0.69, 3.5, 45.3], [1.04, 5.7, 45.52], [-2.26, 2.92, 45.28], [1.78, 4.56, 45.17], [0.29, 6.84, 45.17], [-0.94, 3.79, 44.36], [-0.32, 0.93, 44.36], [-7.33, 8.02, 43.93], [-0.6, 6.69, 43.92], [0.26, 2.54, 43.87], [-1.5, 2.18, 43.84], [-1.17, 5.12, 43.37], [-6.77, 9.59, 43.36], [-7.71, 7.08, 42.48], [0.25, 5.9, 42.47], [-0.21, 7.63, 42.48], [-3.17, 3.19, 42.45], [1.95, 5.43, 42.47], [-2.32, 2.04, 42.48], [1.05, 2.72, 42.49], [-6.77, 9.61, 41.58], [-1.16, 5.11, 41.58], [-1.49, 2.18, 41.11], [0.25, 2.54, 41.1], [-0.59, 6.7, 41.05], [-7.33, 8.02, 41.04], [-0.33, 0.94, 40.57], [-0.93, 3.77, 40.57], [-1.88, 1.24, 39.68], [-8.94, 5.06, 39.67], [0.62, 3.47, 39.68], [0.97, 5.69, 39.68], [-2.21, 2.94, 39.68], [1.83, 4.54, 39.68], [0.22, 6.9, 39.68], [-0.93, 3.77, 38.78], [-0.33, 0.94, 38.78], [-7.33, 8.02, 38.31], [-0.59, 6.7, 38.3], [0.24, 2.54, 38.25], [-1.49, 2.18, 38.24], [-1.16, 5.11, 37.77], [-6.77, 9.61, 37.77], [-7.71, 7.07, 36.87], [0.24, 5.9, 36.87], [-0.21, 7.64, 36.87], [-3.2, 3.19, 36.87], [1.95, 5.44, 36.87], [-2.33, 2.04, 36.87], [1.05, 2.73, 36.87], [-6.77, 9.61, 35.98], [-1.16, 5.11, 35.97], [-1.49, 2.18, 35.51], [0.25, 2.54, 35.49], [-0.59, 6.7, 35.45], [-7.33, 8.02, 35.44], [-0.33, 0.94, 34.97], [-0.93, 3.77, 34.96], [-1.87, 1.24, 34.09], [-8.92, 5.07, 34.06], [0.63, 3.46, 34.06], [0.99, 5.7, 34.1], [-2.22, 2.91, 34.09], [1.83, 4.55, 34.08], [0.22, 6.92, 34.1], [-0.97, 3.72, 33.25], [-0.31, 0.95, 33.19], [-7.32, 8.01, 32.75], [-0.61, 6.74, 32.76], [0.25, 2.53, 32.61], [-1.49, 2.15, 32.62], [-1.2, 5.11, 32.39], [-6.75, 9.6, 32.21], [-7.76, 7.08, 31.28], [0.29, 5.83, 31.52], [-0.18, 7.56, 31.27], [-3.1, 3.18, 31.17], [1.94, 5.43, 31.4], [-2.41, 1.98, 31.37], [1.03, 2.74, 31.23], [-6.79, 9.62, 30.53], [-0.97, 4.83, 30.8], [-0.57, 6.33, 30.2], [2.46, 4.92, 29.83], [-6.44, 3.86, 46.59], [-4.84, 4.18, 46.6], [-5.35, 2.72, 46.07], [-5.93, 5.32, 46.07], [-6.94, 2.88, 45.28], [-3.88, 3.4, 45.31], [-4.31, 5.16, 45.3], [-3.97, 7.37, 45.52], [-7.26, 4.59, 45.28], [-3.22, 6.23, 45.17], [-4.71, 8.51, 45.17], [-5.94, 5.45, 44.36], [-5.32, 2.6, 44.36], [-2.32, 6.35, 43.93], [-5.6, 8.36, 43.92], [-4.75, 4.2, 43.87], [-6.5, 3.85, 43.84], [-6.17, 6.79, 43.37], [-1.77, 7.93, 43.36], [-2.71, 5.42, 42.48], [-4.76, 7.56, 42.47], [-5.21, 9.3, 42.48], [-8.17, 4.86, 42.45], [-3.05, 7.1, 42.47], [-7.33, 3.71, 42.48], [-3.95, 4.39, 42.49], [-1.77, 7.94, 41.58], [-6.16, 6.78, 41.58], [-6.49, 3.85, 41.11], [-4.76, 4.2, 41.1], [-5.59, 8.37, 41.05], [-2.33, 6.35, 41.04], [-5.33, 2.61, 40.57], [-5.94, 5.44, 40.57], [-6.88, 2.91, 39.68], [-3.93, 3.4, 39.67], [-4.38, 5.14, 39.68], [-4.03, 7.35, 39.68], [-7.22, 4.61, 39.68], [-3.17, 6.21, 39.68], [-4.78, 8.57, 39.68], [-5.94, 5.44, 38.78], [-5.33, 2.61, 38.78], [-2.32, 6.35, 38.31], [-5.59, 8.37, 38.3], [-4.76, 4.2, 38.25], [-6.49, 3.85, 38.24], [-6.16, 6.78, 37.77], [-1.77, 7.94, 37.77], [-2.71, 5.41, 36.87], [-4.77, 7.56, 36.87], [-5.21, 9.31, 36.87], [-8.2, 4.85, 36.87], [-3.05, 7.11, 36.87], [-7.34, 3.71, 36.87], [-3.95, 4.4, 36.87], [-1.77, 7.94, 35.98], [-6.16, 6.78, 35.97], [-6.49, 3.85, 35.51], [-4.76, 4.2, 35.49], [-5.59, 8.37, 35.45], [-2.33, 6.35, 35.44], [-5.33, 2.61, 34.97], [-5.94, 5.44, 34.96], [-6.87, 2.93, 34.05], [-3.93, 3.4, 34.06], [-4.38, 5.14, 34.05], [-4.01, 7.38, 34.11], [-7.21, 4.6, 34.06], [-3.17, 6.23, 34.08], [-4.78, 8.58, 34.08], [-5.94, 5.43, 33.16], [-5.33, 2.63, 33.11], [-2.35, 6.41, 32.71], [-5.56, 8.38, 32.71], [-4.75, 4.22, 32.59], [-6.5, 3.87, 32.57], [-6.17, 6.8, 32.17], [-1.8, 7.96, 32.07], [-2.7, 5.44, 31.29], [-4.74, 7.57, 31.28], [-5.16, 9.32, 31.26], [-8.18, 4.9, 31.02], [-3.05, 7.08, 31.22], [-7.36, 3.75, 31.22], [-3.81, 4.39, 31.31], [-1.71, 7.71, 30.21], [-6.21, 6.89, 30.49], [-5.57, 8.32, 29.78], [-1.32, 5.2, 29.34]], "relaxed_positions_A": [[-5.0, 5.0, 7.16], [-3.33, 6.67, 7.16], [-6.67, 3.33, 9.46], [-5.0, 5.0, 9.44], [-5.0, 5.0, 11.8], [-3.33, 3.33, 11.8], [-6.67, 3.33, 14.16], [-5.0, 5.0, 14.16], [-5.0, 5.0, 16.52], [-6.67, 3.33, 16.52], [-6.67, 3.33, 18.87], [-5.0, 5.0, 18.87], [-5.0, 5.0, 21.23], [-6.67, 3.33, 21.23], [-6.67, 3.33, 23.59], [-5.0, 5.0, 23.59], [-5.01, 4.93, 25.97], [-6.66, 3.29, 25.87], [-6.69, 3.46, 28.9], [-5.03, 4.96, 28.21], [-5.0, 8.34, 7.16], [-6.67, 3.34, 7.16], [-6.67, 6.67, 9.46], [-5.0, 8.34, 9.44], [-5.0, 8.34, 11.8], [-3.33, 6.67, 11.8], [-6.67, 6.67, 14.16], [-5.0, 8.34, 14.16], [-5.0, 8.34, 16.52], [-6.67, 6.67, 16.52], [-6.67, 6.67, 18.87], [-5.0, 8.34, 18.87], [-5.0, 8.34, 21.23], [-6.67, 6.67, 21.23], [-6.67, 6.67, 23.59], [-5.0, 8.34, 23.59], [-4.97, 8.36, 25.96], [-6.68, 6.67, 25.93], [-6.7, 6.51, 28.16], [-5.01, 8.41, 28.38], [-1.67, 5.0, 7.16], [0.0, 6.67, 7.16], [-3.33, 3.33, 9.46], [-1.67, 5.0, 9.44], [-1.67, 5.0, 11.8], [0.0, 3.33, 11.8], [-3.33, 3.33, 14.16], [-1.67, 5.0, 14.16], [-1.67, 5.0, 16.52], [-3.33, 3.33, 16.52], [-3.33, 3.33, 18.87], [-1.67, 5.0, 18.87], [-1.67, 5.0, 21.23], [-3.33, 3.33, 21.23], [-3.33, 3.33, 23.59], [-1.67, 5.0, 23.59], [-1.66, 5.0, 25.95], [-3.37, 3.3, 26.0], [-3.34, 3.38, 28.55], [-1.85, 5.08, 28.12], [-5.0, 1.67, 7.16], [-3.33, 3.34, 7.16], [-3.33, 6.67, 9.46], [-5.0, 1.67, 9.44], [-5.0, 1.67, 11.8], [0.0, 6.67, 11.8], [-3.33, 6.67, 14.16], [-5.0, 1.67, 14.16], [-1.67, 8.34, 16.52], [-3.33, 6.67, 16.52], [-3.33, 6.67, 18.87], [-1.67, 8.34, 18.87], [-5.0, 1.67, 21.23], [-3.33, 6.67, 21.23], [-3.33, 6.67, 23.59], [-1.67, 8.34, 23.59], [-1.72, 8.37, 25.89], [-3.35, 6.72, 26.05], [-3.5, 6.64, 28.42], [-5.09, 1.68, 28.89], [-8.34, 5.0, 7.16], [-6.67, 6.67, 7.16], [-6.67, 10.0, 9.46], [-8.34, 5.0, 9.44], [-8.34, 5.0, 11.8], [-6.67, 3.33, 11.8], [0.0, 0.0, 14.16], [-8.34, 5.0, 14.16], [-8.34, 5.0, 16.52], [0.0, 0.0, 16.52], [0.0, 0.0, 18.87], [-8.34, 5.0, 18.87], [-8.34, 5.0, 21.23], [0.0, 0.0, 21.23], [0.0, 0.0, 23.59], [-8.34, 5.0, 23.59], [-8.34, 4.99, 25.92], [-6.67, 9.99, 25.93], [-9.98, 3.43, 28.18], [-8.31, 4.96, 28.22], [1.67, 5.0, 7.16], [-10.0, 3.34, 7.16], [0.0, 3.33, 9.46], [1.67, 5.0, 9.44], [1.67, 5.0, 11.8], [-6.67, 6.67, 11.8], [0.0, 3.33, 14.16], [1.67, 5.0, 14.16], [1.67, 5.0, 16.52], [0.0, 3.33, 16.52], [0.0, 3.33, 18.87], [1.67, 5.0, 18.87], [1.67, 5.0, 21.23], [0.0, 3.33, 21.23], [0.0, 3.33, 23.59], [1.67, 5.0, 23.59], [1.65, 4.95, 25.92], [0.02, 3.36, 25.85], [0.11, 3.07, 28.95], [1.78, 4.91, 28.5], [-1.67, 1.67, 7.16], [0.0, 3.34, 7.16], [0.0, 6.67, 9.46], [-1.67, 1.67, 9.44], [-1.67, 1.67, 11.8], [0.0, 0.0, 11.8], [0.0, 6.67, 14.16], [-1.67, 1.67, 14.16], [-1.67, 1.67, 16.52], [0.0, 6.67, 16.52], [0.0, 6.67, 18.87], [-1.67, 1.67, 18.87], [-1.67, 1.67, 21.23], [0.0, 6.67, 21.23], [0.0, 6.67, 23.59], [-1.67, 1.67, 23.59], [-1.62, 1.78, 25.93], [-0.01, 6.65, 25.94], [0.15, 6.86, 28.12], [-1.61, 1.7, 28.18], [-1.4, 2.18, 46.66], [0.2, 2.49, 46.67], [-0.31, 1.04, 46.14], [-0.89, 3.63, 46.14], [-1.9, 1.19, 45.35], [-8.84, 5.05, 45.37], [0.73, 3.48, 45.37], [1.08, 5.68, 45.58], [-2.22, 2.91, 45.35], [1.82, 4.54, 45.24], [0.33, 6.83, 45.24], [-0.9, 3.77, 44.43], [-0.28, 0.91, 44.43], [-7.29, 8.0, 43.99], [-0.56, 6.68, 43.99], [0.3, 2.52, 43.93], [-1.46, 2.17, 43.91], [-1.13, 5.11, 43.44], [-6.73, 9.58, 43.43], [-7.67, 7.07, 42.54], [0.29, 5.88, 42.54], [-0.17, 7.62, 42.55], [-3.13, 3.17, 42.52], [1.99, 5.42, 42.53], [-2.28, 2.02, 42.55], [1.1, 2.71, 42.55], [-6.73, 9.59, 41.65], [-1.12, 5.1, 41.65], [-1.45, 2.17, 41.18], [0.29, 2.52, 41.17], [-0.55, 6.69, 41.12], [-7.29, 8.0, 41.11], [-0.29, 0.93, 40.64], [-0.89, 3.76, 40.64], [-1.83, 1.22, 39.74], [-8.89, 5.05, 39.74], [0.66, 3.46, 39.74], [1.01, 5.67, 39.74], [-2.17, 2.92, 39.74], [1.87, 4.53, 39.74], [0.26, 6.88, 39.74], [-0.89, 3.76, 38.85], [-0.29, 0.93, 38.84], [-7.29, 8.0, 38.38], [-0.55, 6.69, 38.36], [0.29, 2.52, 38.32], [-1.45, 2.17, 38.31], [-1.12, 5.1, 37.84], [-6.73, 9.59, 37.84], [-7.67, 7.06, 36.94], [0.28, 5.88, 36.94], [-0.17, 7.63, 36.94], [-3.16, 3.17, 36.94], [2.0, 5.42, 36.94], [-2.29, 2.03, 36.94], [1.09, 2.72, 36.94], [-6.73, 9.59, 36.05], [-1.12, 5.1, 36.04], [-1.45, 2.17, 35.58], [0.29, 2.52, 35.56], [-0.55, 6.69, 35.52], [-7.29, 8.0, 35.5], [-0.29, 0.93, 35.04], [-0.89, 3.76, 35.03], [-1.83, 1.23, 34.14], [-8.89, 5.06, 34.13], [0.65, 3.45, 34.13], [1.05, 5.72, 34.16], [-2.18, 2.91, 34.17], [1.86, 4.54, 34.15], [0.25, 6.91, 34.17], [-0.94, 3.71, 33.31], [-0.27, 0.93, 33.25], [-7.29, 7.98, 32.8], [-0.56, 6.72, 32.82], [0.28, 2.52, 32.68], [-1.46, 2.13, 32.66], [-1.15, 5.07, 32.43], [-6.72, 9.58, 32.25], [-7.76, 7.06, 31.32], [0.33, 5.84, 31.58], [-0.12, 7.56, 31.31], [-3.06, 3.19, 31.25], [1.96, 5.41, 31.47], [-2.36, 1.98, 31.39], [1.03, 2.74, 31.29], [-6.73, 9.55, 30.57], [-0.94, 4.85, 30.84], [-0.48, 6.3, 30.22], [2.46, 4.93, 29.85], [-6.4, 3.84, 46.66], [-4.8, 4.16, 46.67], [-5.31, 2.71, 46.14], [-5.89, 5.3, 46.14], [-6.9, 2.86, 45.35], [-3.84, 3.38, 45.37], [-4.27, 5.15, 45.37], [-3.93, 7.35, 45.58], [-7.22, 4.58, 45.35], [-3.18, 6.21, 45.24], [-4.67, 8.5, 45.24], [-5.9, 5.44, 44.43], [-5.28, 2.58, 44.43], [-2.28, 6.34, 43.99], [-5.56, 8.35, 43.99], [-4.71, 4.19, 43.93], [-6.46, 3.84, 43.91], [-6.13, 6.77, 43.44], [-1.73, 7.91, 43.43], [-2.67, 5.4, 42.54], [-4.71, 7.55, 42.54], [-5.17, 9.29, 42.55], [-8.13, 4.84, 42.52], [-3.01, 7.09, 42.53], [-7.29, 3.69, 42.55], [-3.91, 4.37, 42.55], [-1.73, 7.93, 41.65], [-6.12, 6.76, 41.65], [-6.45, 3.84, 41.18], [-4.72, 4.19, 41.17], [-5.55, 8.36, 41.12], [-2.29, 6.34, 41.11], [-5.29, 2.6, 40.64], [-5.9, 5.43, 40.64], [-6.84, 2.89, 39.74], [-3.89, 3.38, 39.74], [-4.34, 5.12, 39.74], [-3.99, 7.34, 39.74], [-7.18, 4.59, 39.74], [-3.13, 6.2, 39.74], [-4.74, 8.55, 39.74], [-5.9, 5.43, 38.85], [-5.29, 2.6, 38.84], [-2.28, 6.34, 38.38], [-5.55, 8.36, 38.36], [-4.72, 4.19, 38.32], [-6.45, 3.84, 38.31], [-6.12, 6.76, 37.84], [-1.73, 7.93, 37.84], [-2.67, 5.39, 36.94], [-4.73, 7.55, 36.94], [-5.17, 9.29, 36.94], [-8.16, 4.84, 36.94], [-3.01, 7.09, 36.94], [-7.3, 3.69, 36.94], [-3.91, 4.38, 36.94], [-1.73, 7.93, 36.05], [-6.12, 6.76, 36.04], [-6.45, 3.84, 35.58], [-4.72, 4.19, 35.56], [-5.55, 8.36, 35.52], [-2.29, 6.34, 35.5], [-5.29, 2.6, 35.04], [-5.9, 5.43, 35.03], [-6.83, 2.92, 34.1], [-3.89, 3.4, 34.12], [-4.34, 5.13, 34.12], [-3.95, 7.4, 34.15], [-7.18, 4.6, 34.13], [-3.14, 6.22, 34.14], [-4.74, 8.58, 34.14], [-5.9, 5.43, 33.23], [-5.28, 2.62, 33.18], [-2.31, 6.39, 32.77], [-5.52, 8.38, 32.76], [-4.7, 4.22, 32.63], [-6.46, 3.86, 32.62], [-6.12, 6.79, 32.22], [-1.76, 7.93, 32.15], [-2.67, 5.39, 31.34], [-4.69, 7.57, 31.34], [-5.11, 9.31, 31.3], [-8.16, 4.9, 31.12], [-3.01, 7.09, 31.31], [-7.32, 3.75, 31.29], [-3.82, 4.39, 31.29], [-1.7, 7.69, 30.25], [-6.2, 6.91, 30.54], [-5.53, 8.31, 29.8], [-1.3, 5.21, 29.38]], "largest_force_eV_per_A": 0.042}, "notes_on_the_results": {"warnings": ["The slab of B₄C carries a field, by which its levels are put 0.17 eV higher at the interface than in its middle. The values are less sure for that.", "Alone, the slab of B₄C has states deep in its gap, as a face that isn't fully reconstructed does. Its bare levels, the dipole and the work may therefore be far from a real surface's, and so may the line-up where the crystals hardly bond.", "The joined cell has next to no gap in r²SCAN, so the offsets depend on how the states there are filled.", "The joined cell has rearranged, moving an atom of B in B₄C by 1.6 Å, and another search could end elsewhere.", "The crystals have begun to react or mix, and the values include that. These atoms have lost at least half of their shortest bonds to their own crystal, and are bonded to the other: 1 B of B₄C (from B to N)."]}, "run_times": ["structure search with the learned potential PET-MAD and D3 (320 atoms): 1,141 s on 16 vCPUs (AMD EPYC).", "r²SCAN+rVV10 potentials and edges of a bulk crystal in our DFT code (2 atoms): 7 s on 16 vCPUs (AMD EPYC).", "HSE06 band edges of a bulk crystal in our DFT code (2 atoms): 9 s on 16 vCPUs (AMD EPYC).", "r²SCAN+rVV10 potentials and edges of a bulk crystal in our DFT code (15 atoms): 5 s on 16 vCPUs (AMD EPYC).", "HSE06 band edges of a bulk crystal in our DFT code (15 atoms): 6 s on 16 vCPUs (AMD EPYC).", "r²SCAN+rVV10 relaxation of a slab in our DFT code, 6 runs (140 to 320 atoms): 610 to 9,674 s each on 16 vCPUs (Intel Xeon).", "r²SCAN+rVV10 single point of a slab in our DFT code, 3 runs (140 to 320 atoms): 424 to 4,489 s each on 16 vCPUs (Intel Xeon).", "r²SCAN+rVV10 relaxation of a slab in our DFT code, 2 runs (180 atoms): 244 to 368 s each on 16 vCPUs (Intel Xeon).", "r²SCAN+rVV10 single point of a slab in our DFT code, 2 runs (180 atoms): 80 to 103 s each on 16 vCPUs (Intel Xeon)."]}